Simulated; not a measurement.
{"material": "I4/mmm CaO₂(001) on Fm-3m GeTe(100)", "family": "junctions of semiconductors and insulators", "design": {"substrate": "GeTe Fm-3m", "film": "CaO2", "fit": 1}, "method": "One abrupt interface between two stoichiometric slabs in vacuum, at 0 K, with the film strained to the substrate. Indices are on the axes of each space group's standard setting. Each crystal was relaxed beforehand in r²SCAN+rVV10 in VASP. The learned potential PET-MAD ranked its faces and endings, and with D3 chose the arrangement, and but for magnetic metals and some other magnets set the film's thinning and inner displacements and each slab's far face, which DFT holds as they are. r²SCAN+rVV10 in our DFT code (PAW, 480 eV, dipole correction) relaxed up to 6 Å on each side of the interface, and the same atoms of each slab alone, for up to three pairs of endings. The values are those of the pair with the highest work of separation less the cost of its two cuts, which is the potential's less what the bare slabs gain in DFT. Band edges are those of the unstrained bulk crystals in HSE06, plus any spin–orbit shift from r²SCAN in VASP, lined up by the atoms' potentials in each slab's middle, and followed to the interface along any field there.", "check_against_measurements": {"summary": "The valence offsets were compared with published measurements on 103 pairs, whatever face was measured, and the conduction offsets on 40, many of them derived from measured gaps. They were 0.91 and 0.93 eV off (root mean square). Half of the valence offsets were within 0.38 eV, but 19 missed by over 1 eV, and the worst by 3.9 eV. Sorted afterwards, those with a face that is said to be made neutral by a partly filled plane, or with a warning of a field, did no better than predicting no change, and those with a gap of over 6 eV were about 1.2 eV off. The work and the dipole are unchecked. About a fifth of the library was added after this comparison: most of its magnets, ordered alloys and semimetals, every crystal of over 24 atoms, and those with Pr, Nd or a noble gas.", "properties": {"valence offset": {"bar": "missed, with a mean error in a change of 0.92 eV, against a bar of 0.35 and 1.76 for predicting no change", "least_change_taken_as_resolved": "0.95 eV"}, "conduction offset": {"bar": "missed, with a mean error in a change of 0.70 eV, against a bar of 0.35 and 1.42 for predicting no change", "least_change_taken_as_resolved": "0.95 eV"}}}, "known_limit": "Our DFT code often warns that a k-mesh, which is shifted off Γ, lacks the crystal's symmetry. For 107 bulk crystals with that warning, the HSE06 gaps were within 0.1 eV of VASP's. Its effect on the slabs is untested.", "warnings": ["Spin–orbit coupling may close or invert GeTe's gap, which these edges don't allow for, so they may be out by a few tenths of an eV.", "Nothing tests how far the two crystals would react in time, or whether this interface could be grown. Other faces, endings or oxygen contents can give very different values."], "caution": "Some of these results are doubtful; see the notes after them.", "substrate": {"formula": "GeTe", "space_group": "Fm-3m", "lattice_lengths_A": [5.945, 5.945, 5.945], "face": "(100)", "cells_in_the_ending": 1, "outer_planes_before_relaxing": "GeTe, GeTe at 3.0 Å", "on_the_relaxed_bare_face": "each element's outermost atom lies at a depth of 0.0 Å for Te and 0.2 Å for Ge", "hse06_gap_eV": 0.28, "r2scan_rvv10_gap_without_spin_orbit_coupling_eV": 0.12, "spin_orbit_coupling_included": true, "bare_ionisation_energy_eV": 4.33, "bare_electron_affinity_eV": 4.04}, "film": {"formula": "CaO2", "space_group": "I4/mmm", "lattice_lengths_A": [3.273, 3.273, 6.634], "face": "(001)", "cells_in_the_ending": 1, "outer_planes_before_relaxing": "O, Ca at 0.8 Å, O at 1.5 Å", "on_the_relaxed_bare_face": "each element's outermost atom lies at a depth of 0.0 Å for O and 0.8 Å for Ca", "note": "The lattice lengths are the unstrained crystal's, and the bare levels the strained film's.", "hse06_gap_eV": 5.11, "r2scan_rvv10_gap_without_spin_orbit_coupling_eV": 3.51, "spin_orbit_coupling_included": false, "bare_ionisation_energy_eV": 6.55, "bare_electron_affinity_eV": 1.44}, "fit": "8 cells of CaO₂(001) on 5 of GeTe(100), with [1-10] along [01-3], in 88.3 Å² and 224 atoms; the film is strained by +1.5% and +1.5% in the plane and −1.2% along its normal", "values": {"valence_offset_eV": -2.06, "conduction_offset_eV": 2.77, "work_of_separation_J_per_m2": 0.65, "shortest_distance_across_A": 1.72, "interface_dipole_eV": 0.16, "alignment": "straddling (type I), with the lower conduction edge in GeTe and the higher valence edge in GeTe"}, "standard_errors": {}, "definitions": {"valence_offset_eV": "The film's valence edge less the substrate's.", "conduction_offset_eV": "The film's conduction edge less the substrate's.", "work_of_separation_J_per_m2": "The energy to part the interface into two relaxed slabs, with the film still strained.", "shortest_distance_across_A": "The shortest distance between an atom of the substrate and one of the film.", "interface_dipole_eV": "How far joining raises the film's levels against the substrate's, from where a common vacuum level puts them."}, "search": ["the learned potential PET-MAD, with D3's dispersion, relaxed 32 placings, and has a work of separation of 0.65 J/m² for this one", "GeTe ends, before relaxing and in one cell of its face, in GeTe, GeTe at 3.0 Å", "CaO₂ ends, before relaxing and in one cell of its face, in O, Ca at 0.8 Å, O at 1.5 Å"], "other_endings": [], "bonding": "shortest distance across 1.72 Å (O–Ge, the film's atom first); contacts within 1.17 times their covalent radii and 0.7 Å of both atoms' shortest: O–Ge 2.3 per nm² at 1.72–1.97 Å, Ca–Te 1.1 per nm² at 3.48 Å", "structure": {"cell_A": [[4.204, 8.407, 0.0], [-8.407, 4.204, 0.0], [0.0, 0.0, 56.0]], "symbols": "Ge Te Ge Te Ge Te Ge Te Ge Te Ge Te Ge Te Ge Te Ge Te Ge Te Ge Te Ge Te Ge Te Ge Te Ge Te Ge Te Ge Te Ge Te Ge Te Ge Te Ge Te Ge Te Ge Te Ge Te Ge Te Ge Te Ge Te Ge Te Ge Te Ge Te Ge Te Ge Te Ge Te Ge Te Ge Te Ge Te Ge Te Ge Te Ge Te Ge Te O Ca O O Ca O O Ca O O Ca O O Ca O O Ca O O Ca O O Ca O O Ca O O Ca O O Ca O O Ca O O Ca O O Ca O O Ca O O Ca O O Ca O O Ca O O Ca O O Ca O O Ca O O Ca O O Ca O O Ca O O Ca O O Ca O O Ca O O Ca O O Ca O O Ca O O Ca O O Ca O O Ca O O Ca O O Ca O O Ca O O Ca O O Ca O O Ca O O Ca O O Ca O O Ca O O Ca O O Ca O O Ca O O Ca O O Ca O O Ca O", "substrate_atoms": 80, "positions_from_the_learned_potential_A": [[-2.1, 6.47, 7.35], [-4.2, 4.08, 7.17], [-4.21, 4.3, 10.01], [-2.1, 6.2, 10.13], [-2.1, 6.31, 13.15], [-4.2, 4.2, 13.15], [-4.2, 4.2, 16.12], [-2.1, 6.31, 16.12], [-2.1, 6.31, 19.09], [-4.2, 4.2, 19.09], [-4.2, 4.2, 22.07], [-2.1, 6.31, 22.07], [-2.08, 6.42, 25.27], [-4.21, 4.16, 25.09], [-4.24, 4.45, 27.92], [-2.18, 6.3, 28.03], [-2.1, 10.68, 7.35], [-4.2, 8.29, 7.17], [-4.21, 8.5, 10.01], [-2.1, 10.41, 10.13], [-2.1, 10.51, 13.15], [-4.2, 8.41, 13.15], [-4.2, 8.41, 16.12], [-2.1, 10.51, 16.12], [-2.1, 10.51, 19.09], [-4.2, 8.41, 19.09], [-4.2, 8.41, 22.07], [-2.1, 10.51, 22.07], [-2.09, 10.63, 25.25], [-4.21, 8.36, 25.11], [-4.17, 8.58, 27.89], [-2.1, 10.46, 28.04], [-6.3, 6.47, 7.35], [-4.2, 12.49, 7.17], [-0.0, 0.09, 10.01], [-6.3, 6.2, 10.13], [-6.31, 6.31, 13.15], [0.0, 0.0, 13.15], [0.0, 0.0, 16.12], [-6.31, 6.31, 16.12], [-6.31, 6.31, 19.09], [0.0, 0.0, 19.09], [0.0, 0.0, 22.07], [-6.31, 6.31, 22.07], [-6.36, 6.46, 25.22], [-4.2, 12.55, 25.12], [-0.01, 0.19, 27.9], [-6.33, 6.31, 28.02], [2.1, 6.47, 7.35], [0.0, 4.08, 7.17], [-0.0, 4.3, 10.01], [2.1, 6.2, 10.13], [2.1, 6.31, 13.15], [0.0, 4.2, 13.15], [0.0, 4.2, 16.12], [2.1, 6.31, 16.12], [2.1, 6.31, 19.09], [0.0, 4.2, 19.09], [0.0, 4.2, 22.07], [2.1, 6.31, 22.07], [2.08, 6.39, 25.3], [-0.0, 4.17, 24.94], [-0.0, 4.42, 28.38], [2.15, 6.3, 28.03], [-2.1, 2.27, 7.35], [0.0, 8.29, 7.17], [-0.0, 8.5, 10.01], [-2.1, 2.0, 10.13], [-2.1, 2.1, 13.15], [0.0, 8.41, 13.15], [0.0, 8.41, 16.12], [-2.1, 2.1, 16.12], [-2.1, 2.1, 19.09], [0.0, 8.41, 19.09], [0.0, 8.41, 22.07], [-2.1, 2.1, 22.07], [-2.08, 2.3, 25.19], [-0.0, 8.35, 25.13], [0.06, 8.65, 27.93], [-2.07, 2.09, 28.0], [-1.02, 10.18, 48.83], [1.1, 9.13, 48.0], [-0.99, 10.18, 47.32], [0.95, 9.19, 45.52], [-1.01, 10.19, 44.76], [1.19, 9.11, 44.05], [-0.91, 10.16, 42.27], [1.19, 9.1, 41.52], [-0.91, 10.16, 40.77], [1.19, 9.11, 38.99], [-0.91, 10.16, 38.24], [1.19, 9.11, 37.49], [-0.91, 10.16, 35.72], [1.15, 9.23, 34.93], [-1.0, 10.44, 34.25], [1.0, 8.88, 32.43], [-0.87, 10.1, 31.84], [1.26, 9.47, 31.08], [-3.12, 5.98, 48.83], [-1.0, 4.93, 48.0], [-3.09, 5.98, 47.32], [-1.15, 4.99, 45.52], [-3.11, 5.99, 44.76], [-0.91, 4.9, 44.05], [-3.01, 5.95, 42.27], [-0.91, 4.9, 41.52], [-3.01, 5.95, 40.77], [-0.91, 4.9, 38.99], [-3.01, 5.95, 38.24], [-0.91, 4.9, 37.49], [-3.01, 5.95, 35.72], [-1.01, 5.02, 34.71], [-3.22, 6.19, 34.28], [-1.1, 5.11, 32.45], [-3.07, 6.16, 31.96], [-0.14, 4.46, 30.09], [0.03, 7.03, 48.83], [2.15, 5.98, 48.0], [0.06, 7.03, 47.32], [2.01, 6.04, 45.52], [0.04, 7.04, 44.76], [2.24, 5.95, 44.05], [0.14, 7.0, 42.27], [2.24, 5.95, 41.52], [0.14, 7.0, 40.77], [2.24, 5.95, 38.99], [0.14, 7.0, 38.24], [2.24, 5.95, 37.49], [0.14, 7.0, 35.72], [2.18, 6.07, 35.02], [0.06, 7.28, 34.25], [2.18, 5.89, 32.45], [0.11, 6.82, 31.71], [2.32, 6.28, 31.0], [3.19, 8.08, 48.83], [-3.1, 11.23, 48.0], [3.21, 8.08, 47.32], [-3.25, 11.29, 45.52], [3.19, 8.09, 44.76], [-3.01, 11.21, 44.05], [3.29, 8.05, 42.27], [-3.01, 11.21, 41.52], [3.29, 8.05, 40.77], [-3.01, 11.21, 38.99], [3.29, 8.05, 38.24], [-3.01, 11.21, 37.49], [3.29, 8.05, 35.72], [-3.06, 11.32, 34.97], [3.23, 8.26, 34.25], [-3.17, 11.44, 32.42], [3.17, 8.28, 31.88], [-2.81, 11.16, 30.98], [-2.07, 2.82, 48.83], [0.05, 1.78, 48.0], [-2.04, 2.83, 47.32], [-0.1, 1.83, 45.52], [-2.06, 2.84, 44.76], [0.14, 1.75, 44.05], [-1.96, 2.8, 42.27], [0.14, 1.75, 41.52], [-1.96, 2.8, 40.77], [0.14, 1.75, 38.99], [-1.96, 2.8, 38.24], [0.14, 1.75, 37.49], [-1.96, 2.8, 35.72], [0.07, 1.87, 34.97], [-2.12, 2.95, 34.24], [-0.16, 1.99, 32.45], [-1.87, 3.22, 31.43], [0.3, 1.66, 31.07], [1.08, 3.87, 48.83], [-5.2, 7.03, 48.0], [1.11, 3.88, 47.32], [-5.35, 7.09, 45.52], [1.09, 3.89, 44.76], [-5.11, 7.0, 44.05], [1.19, 3.85, 42.27], [-5.11, 7.0, 41.52], [1.19, 3.85, 40.77], [-5.11, 7.0, 38.99], [1.19, 3.85, 38.24], [-5.11, 7.0, 37.49], [1.19, 3.85, 35.72], [-5.2, 7.13, 34.99], [1.11, 4.08, 34.25], [-5.25, 6.92, 32.48], [1.17, 3.83, 31.87], [-5.1, 7.31, 31.04], [-4.17, 9.13, 48.83], [-2.05, 8.08, 48.0], [-4.14, 9.13, 47.32], [-2.2, 8.14, 45.52], [-4.16, 9.14, 44.76], [-1.96, 8.05, 44.05], [-4.06, 9.11, 42.27], [-1.96, 8.05, 41.52], [-4.06, 9.11, 40.77], [-1.96, 8.05, 38.99], [-4.06, 9.1, 38.24], [-1.96, 8.05, 37.49], [-4.06, 9.11, 35.72], [-2.0, 8.13, 35.03], [-4.17, 9.35, 34.25], [-2.17, 8.28, 32.47], [-4.12, 9.33, 31.78], [-1.84, 8.02, 31.04], [-6.27, 4.93, 48.83], [-4.15, 3.88, 48.0], [-6.25, 4.93, 47.32], [-4.3, 3.94, 45.52], [-6.27, 4.94, 44.76], [-4.06, 3.85, 44.05], [-6.17, 4.9, 42.27], [-4.06, 3.85, 41.52], [-6.16, 4.9, 40.77], [-4.06, 3.85, 38.99], [-6.16, 4.9, 38.24], [-4.06, 3.85, 37.49], [-6.17, 4.9, 35.72], [-4.09, 3.95, 35.07], [-6.28, 5.13, 34.24], [-4.07, 3.82, 32.24], [-6.1, 4.87, 31.69], [-3.95, 4.29, 30.81]], "relaxed_positions_A": [[-2.1, 6.47, 7.35], [-4.2, 4.08, 7.17], [-4.21, 4.3, 10.01], [-2.1, 6.2, 10.13], [-2.1, 6.31, 13.15], [-4.2, 4.2, 13.15], [-4.2, 4.2, 16.12], [-2.1, 6.31, 16.12], [-2.1, 6.31, 19.09], [-4.2, 4.2, 19.09], [-4.2, 4.2, 22.07], [-2.1, 6.31, 22.07], [-2.03, 6.36, 25.28], [-4.19, 4.23, 25.02], [-4.1, 4.37, 28.4], [-2.11, 6.36, 28.07], [-2.1, 10.68, 7.35], [-4.2, 8.29, 7.17], [-4.21, 8.5, 10.01], [-2.1, 10.41, 10.13], [-2.1, 10.51, 13.15], [-4.2, 8.41, 13.15], [-4.2, 8.41, 16.12], [-2.1, 10.51, 16.12], [-2.1, 10.51, 19.09], [-4.2, 8.41, 19.09], [-4.2, 8.41, 22.07], [-2.1, 10.51, 22.07], [-1.99, 10.67, 25.26], [-4.18, 8.39, 25.13], [-4.04, 8.54, 27.91], [-2.03, 10.54, 28.1], [-6.3, 6.47, 7.35], [-4.2, 12.49, 7.17], [-0.0, 0.09, 10.01], [-6.3, 6.2, 10.13], [-6.31, 6.31, 13.15], [0.0, 0.0, 13.15], [0.0, 0.0, 16.12], [-6.31, 6.31, 16.12], [-6.31, 6.31, 19.09], [0.0, 0.0, 19.09], [0.0, 0.0, 22.07], [-6.31, 6.31, 22.07], [-6.25, 6.42, 25.33], [-4.18, 12.62, 25.12], [0.1, 0.15, 27.92], [-6.3, 6.34, 28.13], [2.1, 6.47, 7.35], [0.0, 4.08, 7.17], [-0.0, 4.3, 10.01], [2.1, 6.2, 10.13], [2.1, 6.31, 13.15], [0.0, 4.2, 13.15], [0.0, 4.2, 16.12], [2.1, 6.31, 16.12], [2.1, 6.31, 19.09], [0.0, 4.2, 19.09], [0.0, 4.2, 22.07], [2.1, 6.31, 22.07], [2.15, 6.41, 25.3], [0.02, 4.21, 24.97], [0.13, 4.43, 28.34], [2.19, 6.37, 28.06], [-2.1, 2.27, 7.35], [0.0, 8.29, 7.17], [-0.0, 8.5, 10.01], [-2.1, 2.0, 10.13], [-2.1, 2.1, 13.15], [0.0, 8.41, 13.15], [0.0, 8.41, 16.12], [-2.1, 2.1, 16.12], [-2.1, 2.1, 19.09], [0.0, 8.41, 19.09], [0.0, 8.41, 22.07], [-2.1, 2.1, 22.07], [-2.05, 2.31, 25.18], [0.03, 8.4, 25.13], [0.15, 8.61, 27.94], [-2.04, 2.12, 28.0], [-1.1, 10.2, 48.77], [1.02, 9.16, 47.94], [-1.07, 10.21, 47.26], [0.87, 9.21, 45.46], [-1.09, 10.22, 44.7], [1.11, 9.13, 43.99], [-0.99, 10.18, 42.21], [1.11, 9.13, 41.46], [-0.99, 10.18, 40.71], [1.11, 9.13, 38.93], [-0.99, 10.18, 38.18], [1.11, 9.13, 37.43], [-0.99, 10.18, 35.66], [1.07, 9.25, 34.84], [-1.04, 10.51, 34.19], [0.87, 8.87, 32.38], [-0.96, 10.13, 31.81], [1.19, 9.54, 31.06], [-3.2, 6.0, 48.77], [-1.08, 4.95, 47.94], [-3.18, 6.0, 47.26], [-1.23, 5.01, 45.46], [-3.2, 6.01, 44.7], [-0.99, 4.93, 43.99], [-3.09, 5.98, 42.21], [-0.99, 4.93, 41.46], [-3.09, 5.98, 40.71], [-0.99, 4.93, 38.93], [-3.09, 5.98, 38.18], [-0.99, 4.93, 37.43], [-3.09, 5.98, 35.66], [-1.09, 5.03, 34.61], [-3.33, 6.09, 34.21], [-1.19, 5.11, 32.38], [-3.15, 6.21, 31.91], [-0.11, 4.49, 30.05], [-0.05, 7.05, 48.77], [2.07, 6.0, 47.94], [-0.02, 7.05, 47.26], [1.92, 6.06, 45.46], [-0.04, 7.06, 44.7], [2.16, 5.98, 43.99], [0.06, 7.03, 42.21], [2.16, 5.98, 41.46], [0.06, 7.03, 40.71], [2.16, 5.98, 38.93], [0.06, 7.03, 38.18], [2.16, 5.98, 37.43], [0.06, 7.03, 35.66], [2.09, 6.09, 34.96], [-0.05, 7.28, 34.19], [2.1, 5.95, 32.44], [0.02, 6.82, 31.61], [2.25, 6.29, 30.97], [3.1, 8.1, 48.77], [-3.18, 11.26, 47.94], [3.13, 8.11, 47.26], [-3.33, 11.32, 45.46], [3.11, 8.11, 44.7], [-3.09, 11.23, 43.99], [3.21, 8.08, 42.21], [-3.09, 11.23, 41.46], [3.21, 8.08, 40.71], [-3.09, 11.23, 38.93], [3.21, 8.08, 38.18], [-3.09, 11.23, 37.43], [3.21, 8.08, 35.66], [-3.14, 11.33, 34.9], [3.18, 8.31, 34.2], [-3.29, 11.46, 32.41], [3.04, 8.29, 31.86], [-2.9, 11.2, 30.97], [-2.15, 2.85, 48.77], [-0.03, 1.8, 47.94], [-2.12, 2.85, 47.26], [-0.18, 1.86, 45.46], [-2.14, 2.86, 44.7], [0.06, 1.77, 43.99], [-2.04, 2.82, 42.21], [0.06, 1.77, 41.46], [-2.04, 2.82, 40.71], [0.06, 1.77, 38.93], [-2.04, 2.82, 38.18], [0.06, 1.77, 37.43], [-2.04, 2.82, 35.66], [0.01, 1.89, 34.96], [-2.21, 2.96, 34.17], [-0.1, 1.97, 32.37], [-1.81, 3.23, 31.3], [0.13, 1.68, 30.91], [1.0, 3.9, 48.77], [-5.29, 7.05, 47.94], [1.03, 3.9, 47.26], [-5.43, 7.11, 45.46], [1.01, 3.91, 44.7], [-5.2, 7.03, 43.99], [1.11, 3.88, 42.21], [-5.2, 7.03, 41.46], [1.11, 3.88, 40.71], [-5.2, 7.03, 38.93], [1.11, 3.87, 38.18], [-5.2, 7.03, 37.43], [1.11, 3.88, 35.66], [-5.27, 7.15, 34.92], [1.02, 4.07, 34.19], [-5.32, 6.96, 32.45], [1.15, 3.9, 31.84], [-5.16, 7.31, 31.0], [-4.25, 9.15, 48.77], [-2.13, 8.11, 47.94], [-4.23, 9.16, 47.26], [-2.28, 8.16, 45.46], [-4.25, 9.16, 44.7], [-2.04, 8.08, 43.99], [-4.15, 9.13, 42.21], [-2.04, 8.08, 41.46], [-4.14, 9.13, 40.71], [-2.04, 8.08, 38.93], [-4.14, 9.13, 38.18], [-2.04, 8.08, 37.43], [-4.15, 9.13, 35.66], [-2.08, 8.13, 34.98], [-4.26, 9.35, 34.2], [-2.28, 8.31, 32.47], [-4.21, 9.36, 31.76], [-1.92, 8.08, 31.03], [-6.35, 4.95, 48.77], [-4.23, 3.9, 47.94], [-6.33, 4.95, 47.26], [-4.38, 3.96, 45.46], [-6.35, 4.96, 44.7], [-4.14, 3.88, 43.99], [-6.25, 4.93, 42.21], [-4.14, 3.87, 41.46], [-6.25, 4.93, 40.71], [-4.15, 3.88, 38.93], [-6.25, 4.93, 38.18], [-4.14, 3.88, 37.43], [-6.25, 4.93, 35.66], [-4.15, 3.96, 35.15], [-6.32, 5.12, 34.19], [-4.22, 3.99, 31.53], [-6.38, 4.98, 31.79], [-3.57, 4.53, 30.29]], "largest_force_eV_per_A": 0.037}, "notes_on_the_results": {"warnings": ["The joined cell has next to no gap in r²SCAN, so the offsets depend on how the states there are filled.", "The joined cell has rearranged, moving an atom of O in CaO₂ by 1.3 Å, and another search could end elsewhere.", "The crystals have begun to react or mix, and the values include that. These atoms have lost at least half of their shortest bonds to their own crystal, and are bonded to the other: 1 O of CaO₂ (from O to Ge)."]}, "run_times": ["structure search with the learned potential PET-MAD and D3 (224 atoms): 434 s on 16 vCPUs (Intel Xeon).", "r²SCAN+rVV10 potentials and edges of a bulk crystal in our DFT code, 2 runs (2 to 3 atoms): 3 to 4 s each on 16 vCPUs (AMD EPYC).", "HSE06 band edges of a bulk crystal in our DFT code, 2 runs (2 to 3 atoms): 5 to 6 s each on 16 vCPUs (AMD EPYC).", "r²SCAN+rVV10 relaxation of a slab in our DFT code, 3 runs (80 to 224 atoms): 70 to 2,926 s each on 16 vCPUs (AMD EPYC).", "r²SCAN+rVV10 single point of a slab in our DFT code, 3 runs (80 to 224 atoms): 56 to 214 s each on 16 vCPUs (AMD EPYC)."]}